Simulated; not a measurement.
{"material": "P-4m2 AlGaAs₂(100) [zincblende (110)] on R-3 CaPdF₆(01-12)", "family": "junctions of semiconductors and insulators", "design": {"substrate": "CaPdF6", "film": "AlGaAs2", "fit": 1}, "method": "One abrupt interface between two stoichiometric slabs in vacuum, at 0 K, with the film strained to the substrate. Indices are on the axes of each space group's standard setting. Each crystal was relaxed beforehand in r²SCAN+rVV10 in VASP. The learned potential PET-MAD ranked its faces and endings, and with D3 chose the arrangement, and but for magnetic metals and some other magnets set the film's thinning and inner displacements and each slab's far face, which DFT holds as they are. r²SCAN+rVV10 in our DFT code (PAW, 480 eV, dipole correction) relaxed up to 6 Å on each side of the interface, and the same atoms of each slab alone, for up to three pairs of endings. The values are those of the pair with the highest work of separation less the cost of its two cuts, which is the potential's less what the bare slabs gain in DFT. Band edges are those of the unstrained bulk crystals in HSE06, plus any spin–orbit shift from r²SCAN in VASP, lined up by the atoms' potentials in each slab's middle, and followed to the interface along any field there.", "check_against_measurements": {"summary": "The valence offsets were compared with published measurements on 103 pairs, whatever face was measured, and the conduction offsets on 40, many of them derived from measured gaps. They were 0.91 and 0.93 eV off (root mean square). Half of the valence offsets were within 0.38 eV, but 19 missed by over 1 eV, and the worst by 3.9 eV. Sorted afterwards, those with a face that is said to be made neutral by a partly filled plane, or with a warning of a field, did no better than predicting no change, and those with a gap of over 6 eV were about 1.2 eV off. The work and the dipole are unchecked. About a fifth of the library was added after this comparison: most of its magnets, ordered alloys and semimetals, every crystal of over 24 atoms, and those with Pr, Nd or a noble gas.", "properties": {"valence offset": {"bar": "missed, with a mean error in a change of 0.92 eV, against a bar of 0.35 and 1.76 for predicting no change", "least_change_taken_as_resolved": "0.95 eV"}, "conduction offset": {"bar": "missed, with a mean error in a change of 0.70 eV, against a bar of 0.35 and 1.42 for predicting no change", "least_change_taken_as_resolved": "0.95 eV"}}}, "known_limit": "Our DFT code often warns that a k-mesh, which is shifted off Γ, lacks the crystal's symmetry. For 107 bulk crystals with that warning, the HSE06 gaps were within 0.1 eV of VASP's. Its effect on the slabs is untested.", "warnings": ["Under this face, AlGaAs₂'s ordered cell has planes with unlike shares of Ga and Al, where a random alloy's are alike. So its bare levels and the values belong to this ordering and ending, and needn't be the alloy's.", "AlGaAs₂ is a small ordered cell, which stands for a crystal whose mixed atoms are usually disordered. Its gap and band edges may differ from a random one's by a few tenths of an eV.", "Nothing tests how far the two crystals would react in time, or whether this interface could be grown. Other faces, endings or oxygen contents can give very different values."], "caution": "Some of these results are doubtful; see the notes after them.", "substrate": {"formula": "CaPdF6", "space_group": "R-3", "lattice_lengths_A": [5.058, 5.058, 14.7], "face": "(01-12)", "cells_in_the_ending": 1, "outer_planes_before_relaxing": "F, F₂ at 1.0 Å, CaPd at 1.7 Å, F₂ at 2.3 Å", "on_the_relaxed_bare_face": "each element's outermost atom lies at a depth of 0.0 Å for F, 1.6 Å for Pd and 1.7 Å for Ca", "hse06_gap_eV": 4.43, "r2scan_rvv10_gap_without_spin_orbit_coupling_eV": 2.65, "spin_orbit_coupling_included": true, "bare_ionisation_energy_eV": 10.35, "bare_electron_affinity_eV": 5.92}, "film": {"formula": "AlGaAs2", "space_group": "P-4m2", "lattice_lengths_A": [3.996, 3.996, 5.672], "face": "(100)", "cells_in_the_ending": 1, "outer_planes_before_relaxing": "AlAs, GaAs at 2.0 Å", "on_the_relaxed_bare_face": "each element's outermost atom lies at a depth of 0.0 Å for As, 0.7 Å for Al and 2.1 Å for Ga", "note": "The lattice lengths are the unstrained crystal's, and the bare levels the strained film's.", "hse06_gap_eV": 1.75, "r2scan_rvv10_gap_without_spin_orbit_coupling_eV": 1.46, "spin_orbit_coupling_included": true, "bare_ionisation_energy_eV": 5.45, "bare_electron_affinity_eV": 3.7}, "fit": "5 cells of AlGaAs₂(100) on 4 of CaPdF₆(01-12), with [001] along [01-1-1], in 115.4 Å² and 280 atoms; the film is strained by +1.3% and +0.6% in the plane and −0.4% along its normal", "values": {"valence_offset_eV": 3.21, "conduction_offset_eV": 0.52, "work_of_separation_J_per_m2": 3.39, "shortest_distance_across_A": 1.66, "interface_dipole_eV": -1.7, "alignment": "staggered (type II), with the lower conduction edge in CaPdF₆ and the higher valence edge in AlGaAs₂"}, "standard_errors": {}, "definitions": {"valence_offset_eV": "The film's valence edge less the substrate's.", "conduction_offset_eV": "The film's conduction edge less the substrate's.", "work_of_separation_J_per_m2": "The energy to part the interface into two relaxed slabs, with the film still strained.", "shortest_distance_across_A": "The shortest distance between an atom of the substrate and one of the film.", "interface_dipole_eV": "How far joining raises the film's levels against the substrate's, from where a common vacuum level puts them."}, "search": ["the learned potential PET-MAD, with D3's dispersion, relaxed 32 placings of 2 pairs of endings, and has a work of separation of 3.08 J/m² for this one", "CaPdF₆ ends, before relaxing and in one cell of its face, in F, F₂ at 1.0 Å, CaPd at 1.7 Å, F₂ at 2.3 Å", "AlGaAs₂ ends, before relaxing and in one cell of its face, in AlAs, GaAs at 2.0 Å", "AlGaAs₂'s indices are on its ordered cell's axes, and its (100) is the (110) face of its parent zincblende"], "other_endings": [], "bonding": "shortest distance across 1.66 Å (Al–F, the film's atom first); contacts within 1.17 times their covalent radii and 0.7 Å of both atoms' shortest: Al–F 11.3 per nm² at 1.66–1.83 Å, As–F 1.7 per nm² at 1.79–1.85 Å, As–Pd 0.9 per nm² at 2.34 Å", "structure": {"cell_A": [[0.0, 5.704, 0.0], [-20.232, 0.0, 0.0], [0.0, 0.0, 56.0]], "symbols": "F F F Ca Pd F F F F F F Ca Pd F F F F F F Ca Pd F F F F F F Ca Pd F F F F F F Ca Pd F F F F F F Ca Pd F F F F F F Ca Pd F F F F F F Ca Pd F F F F F F Ca Pd F F F F F F Ca Pd F F F F F F Ca Pd F F F F F F Ca Pd F F F F F F Ca Pd F F F F F F Ca Pd F F F F F F Ca Pd F F F F F F Ca Pd F F F F F F Ca Pd F F F F F F Ca Pd F F F F F F Ca Pd F F F F F F Ca Pd F F F Ga As Al As Ga As Al As Ga As Al As Ga As Al As Ga As Al As Ga As Al As Ga As Al As Ga As Al As Ga As Al As Ga As Al As Ga As Al As Ga As Al As Ga As Al As Ga As Al As Ga As Al As Ga As Al As Ga As Al As Ga As Al As Ga As Al As Ga As Al As Ga As Al As Ga As Al As Ga As Al As Ga As Al As Ga As Al As Ga As Al As Ga As Al As Ga As Al As Ga As Al As Ga As Al As", "substrate_atoms": 160, "positions_from_the_learned_potential_A": [[-11.74, 5.68, 7.17], [-14.14, 0.58, 8.18], [-13.32, 3.66, 8.16], [-15.08, 2.44, 8.93], [-12.6, 5.33, 8.8], [-11.89, 1.29, 9.44], [-11.06, 4.36, 9.41], [-13.44, 4.96, 10.51], [-14.29, 2.14, 10.96], [-11.65, 2.76, 11.95], [-10.81, 0.16, 12.0], [-12.65, 4.68, 12.62], [-15.17, 1.83, 12.62], [-14.49, 3.51, 13.24], [-13.63, 0.91, 13.28], [-10.97, 1.52, 14.31], [-11.79, 4.38, 14.7], [-14.19, 4.99, 15.73], [-13.33, 2.39, 15.77], [-15.17, 1.22, 16.39], [-12.65, 4.07, 16.39], [-11.96, 0.04, 17.0], [-11.1, 3.15, 17.05], [-13.5, 3.76, 18.07], [-14.32, 0.92, 18.47], [-11.66, 1.53, 19.49], [-10.8, 4.64, 19.54], [-12.61, 3.43, 20.05], [-15.18, 0.6, 20.13], [-14.46, 2.27, 20.79], [-13.64, 5.32, 20.92], [-11.12, 0.26, 21.79], [-11.46, 3.12, 22.18], [-13.81, 3.15, 23.24], [-13.14, 5.03, 25.2], [-14.23, 5.26, 23.17], [-12.22, 2.18, 23.76], [-10.59, 3.92, 25.39], [-10.78, 0.92, 24.31], [-13.03, 1.83, 25.59], [-6.68, 5.68, 7.17], [-9.08, 0.58, 8.18], [-8.26, 3.66, 8.16], [-10.02, 2.44, 8.93], [-7.54, 5.33, 8.8], [-6.84, 1.29, 9.44], [-6.0, 4.36, 9.41], [-8.38, 4.96, 10.51], [-9.23, 2.14, 10.96], [-6.59, 2.76, 11.95], [-5.75, 0.16, 12.0], [-7.59, 4.68, 12.62], [-10.12, 1.83, 12.62], [-9.43, 3.51, 13.24], [-8.57, 0.91, 13.28], [-5.91, 1.52, 14.31], [-6.73, 4.38, 14.7], [-9.13, 4.99, 15.73], [-8.28, 2.39, 15.77], [-10.12, 1.22, 16.39], [-7.59, 4.07, 16.39], [-6.9, 0.04, 17.0], [-6.04, 3.15, 17.05], [-8.44, 3.76, 18.07], [-9.26, 0.92, 18.47], [-6.6, 1.53, 19.49], [-5.75, 4.64, 19.54], [-7.59, 3.47, 20.04], [-10.13, 0.6, 20.15], [-9.36, 2.26, 20.74], [-8.71, 5.27, 21.05], [-5.9, 0.45, 21.9], [-6.55, 3.62, 22.07], [-8.88, 2.74, 23.36], [-8.27, 5.27, 24.66], [-9.89, 4.69, 23.18], [-6.98, 2.62, 23.7], [-5.89, 3.65, 25.94], [-4.95, 0.23, 24.99], [-7.57, 1.81, 25.57], [-1.62, 5.68, 7.17], [-4.02, 0.58, 8.18], [-3.2, 3.66, 8.16], [-4.96, 2.44, 8.93], [-2.48, 5.33, 8.8], [-1.78, 1.29, 9.44], [-0.94, 4.36, 9.41], [-3.33, 4.96, 10.51], [-4.17, 2.14, 10.96], [-1.53, 2.76, 11.95], [-0.69, 0.16, 12.0], [-2.53, 4.68, 12.62], [-5.06, 1.83, 12.62], [-4.37, 3.51, 13.24], [-3.51, 0.91, 13.28], [-0.86, 1.52, 14.31], [-1.67, 4.38, 14.7], [-4.07, 4.99, 15.73], [-3.22, 2.39, 15.77], [-5.06, 1.22, 16.39], [-2.53, 4.07, 16.39], [-1.84, 0.04, 17.0], [-0.99, 3.15, 17.05], [-3.38, 3.76, 18.07], [-4.2, 0.92, 18.47], [-1.54, 1.53, 19.49], [-0.69, 4.64, 19.54], [-2.49, 3.43, 20.04], [-5.06, 0.63, 20.15], [-4.29, 2.29, 20.81], [-3.6, 5.24, 20.93], [-0.82, 0.31, 21.87], [-1.74, 3.3, 22.45], [-5.0, 2.72, 23.87], [-2.86, 0.6, 23.33], [-4.54, 4.78, 23.04], [-2.45, 2.35, 24.09], [-2.22, 4.09, 25.14], [-0.26, 0.56, 25.05], [-3.12, 1.71, 25.92], [-16.8, 5.68, 7.17], [-19.19, 0.58, 8.18], [-18.37, 3.66, 8.16], [-20.14, 2.44, 8.93], [-17.65, 5.33, 8.8], [-16.95, 1.29, 9.44], [-16.12, 4.36, 9.41], [-18.5, 4.96, 10.51], [-19.34, 2.14, 10.96], [-16.7, 2.76, 11.95], [-15.86, 0.16, 12.0], [-17.7, 4.68, 12.62], [0.0, 1.83, 12.62], [-19.54, 3.51, 13.24], [-18.69, 0.91, 13.28], [-16.03, 1.52, 14.31], [-16.85, 4.38, 14.7], [-19.25, 4.99, 15.73], [-18.39, 2.39, 15.77], [0.0, 1.22, 16.39], [-17.7, 4.07, 16.39], [-17.01, 0.04, 17.0], [-16.16, 3.15, 17.05], [-18.56, 3.76, 18.07], [-19.38, 0.92, 18.47], [-16.72, 1.53, 19.49], [-15.86, 4.64, 19.54], [-17.71, 3.46, 20.04], [-0.01, 0.62, 20.14], [-19.58, 2.32, 20.79], [-18.76, 5.34, 20.95], [-15.98, 0.25, 21.86], [-17.93, 3.46, 22.41], [-19.69, 3.51, 25.33], [-18.02, 0.05, 23.92], [-19.85, 4.62, 23.08], [-17.55, 2.49, 24.09], [-16.03, 4.17, 24.5], [-15.45, 0.89, 24.47], [-17.38, 1.46, 25.88], [-14.4, 2.77, 48.15], [-16.43, 1.6, 48.83], [-16.42, 0.34, 46.72], [-14.4, 4.64, 46.61], [-14.4, 3.16, 44.62], [-16.42, 1.73, 44.66], [-16.42, 0.33, 42.64], [-14.4, 4.62, 42.64], [-14.4, 3.18, 40.65], [-16.42, 1.76, 40.65], [-16.42, 0.33, 38.66], [-14.4, 4.62, 38.66], [-14.4, 3.18, 36.67], [-16.42, 1.76, 36.67], [-16.42, 0.33, 34.68], [-14.4, 4.62, 34.68], [-14.4, 3.18, 32.69], [-16.42, 1.76, 32.69], [-16.4, 0.25, 30.79], [-14.35, 4.68, 30.82], [-14.49, 3.4, 28.76], [-16.2, 1.58, 28.77], [-16.74, 5.64, 25.16], [-15.27, 5.41, 27.33], [-18.45, 2.77, 48.15], [-0.24, 1.6, 48.83], [-0.24, 0.34, 46.72], [-18.45, 4.64, 46.61], [-18.44, 3.16, 44.62], [-0.24, 1.73, 44.66], [-0.24, 0.33, 42.64], [-18.45, 4.62, 42.64], [-18.45, 3.18, 40.65], [-0.24, 1.76, 40.65], [-0.24, 0.33, 38.66], [-18.45, 4.62, 38.66], [-18.45, 3.18, 36.67], [-0.24, 1.76, 36.67], [-0.24, 0.33, 34.68], [-18.45, 4.62, 34.68], [-18.45, 3.18, 32.69], [-0.24, 1.76, 32.69], [-0.18, 0.27, 30.67], [-18.39, 4.51, 30.59], [-18.37, 2.93, 28.58], [-0.24, 1.66, 28.64], [-0.22, 0.16, 26.71], [-18.52, 4.36, 26.6], [-2.27, 2.77, 48.15], [-4.29, 1.6, 48.83], [-4.29, 0.34, 46.72], [-2.26, 4.64, 46.61], [-2.26, 3.16, 44.62], [-4.28, 1.73, 44.66], [-4.29, 0.33, 42.64], [-2.26, 4.62, 42.64], [-2.26, 3.18, 40.65], [-4.29, 1.76, 40.65], [-4.29, 0.33, 38.66], [-2.26, 4.62, 38.66], [-2.26, 3.18, 36.67], [-4.29, 1.76, 36.67], [-4.29, 0.33, 34.68], [-2.26, 4.62, 34.68], [-2.26, 3.18, 32.69], [-4.29, 1.76, 32.69], [-4.31, 0.32, 30.69], [-2.25, 4.63, 30.67], [-2.31, 3.04, 28.76], [-4.38, 1.77, 28.73], [-4.29, 0.54, 26.54], [-2.35, 4.69, 26.98], [-6.31, 2.77, 48.15], [-8.34, 1.6, 48.83], [-8.33, 0.34, 46.72], [-6.31, 4.64, 46.61], [-6.3, 3.16, 44.62], [-8.33, 1.73, 44.66], [-8.33, 0.33, 42.64], [-6.31, 4.62, 42.64], [-6.31, 3.18, 40.65], [-8.33, 1.76, 40.65], [-8.33, 0.33, 38.66], [-6.31, 4.62, 38.66], [-6.31, 3.18, 36.67], [-8.33, 1.76, 36.67], [-8.33, 0.33, 34.68], [-6.31, 4.62, 34.68], [-6.31, 3.18, 32.69], [-8.33, 1.76, 32.69], [-8.4, 0.39, 30.65], [-6.37, 4.69, 30.8], [-6.43, 3.16, 28.91], [-8.4, 1.74, 28.59], [-8.27, 0.35, 26.21], [-6.32, 4.84, 27.2], [-10.36, 2.77, 48.15], [-12.38, 1.6, 48.83], [-12.38, 0.34, 46.72], [-10.36, 4.64, 46.61], [-10.35, 3.16, 44.62], [-12.38, 1.73, 44.66], [-12.38, 0.33, 42.64], [-10.36, 4.62, 42.64], [-10.36, 3.18, 40.65], [-12.38, 1.76, 40.65], [-12.38, 0.33, 38.66], [-10.36, 4.62, 38.66], [-10.36, 3.18, 36.67], [-12.38, 1.76, 36.67], [-12.38, 0.33, 34.68], [-10.36, 4.62, 34.68], [-10.36, 3.18, 32.69], [-12.38, 1.76, 32.69], [-12.38, 0.45, 30.62], [-10.39, 4.67, 30.69], [-10.38, 3.27, 28.65], [-12.45, 1.91, 28.6], [-12.92, 0.39, 26.56], [-10.53, 5.0, 26.86]], "relaxed_positions_A": [[-11.74, 5.68, 7.17], [-14.14, 0.58, 8.18], [-13.32, 3.66, 8.16], [-15.08, 2.44, 8.93], [-12.6, 5.33, 8.8], [-11.89, 1.29, 9.44], [-11.06, 4.36, 9.41], [-13.44, 4.96, 10.51], [-14.29, 2.14, 10.96], [-11.65, 2.76, 11.95], [-10.81, 0.16, 12.0], [-12.65, 4.68, 12.62], [-15.17, 1.83, 12.62], [-14.49, 3.51, 13.24], [-13.63, 0.91, 13.28], [-10.97, 1.52, 14.31], [-11.79, 4.38, 14.7], [-14.19, 4.99, 15.73], [-13.33, 2.39, 15.77], [-15.17, 1.22, 16.39], [-12.65, 4.07, 16.39], [-11.96, 0.04, 17.0], [-11.1, 3.15, 17.05], [-13.5, 3.76, 18.07], [-14.32, 0.92, 18.47], [-11.66, 1.53, 19.49], [-10.8, 4.64, 19.54], [-12.57, 3.43, 20.14], [-15.12, 0.59, 20.16], [-14.35, 2.22, 20.9], [-13.45, 5.38, 20.86], [-11.06, 0.1, 22.21], [-11.29, 3.01, 22.26], [-13.6, 3.7, 22.93], [-13.09, 5.57, 25.36], [-13.77, 5.87, 23.06], [-12.28, 2.7, 23.91], [-10.58, 4.22, 25.2], [-11.05, 1.52, 25.02], [-13.2, 2.42, 25.68], [-6.68, 5.68, 7.17], [-9.08, 0.58, 8.18], [-8.26, 3.66, 8.16], [-10.02, 2.44, 8.93], [-7.54, 5.33, 8.8], [-6.84, 1.29, 9.44], [-6.0, 4.36, 9.41], [-8.38, 4.96, 10.51], [-9.23, 2.14, 10.96], [-6.59, 2.76, 11.95], [-5.75, 0.16, 12.0], [-7.59, 4.68, 12.62], [-10.12, 1.83, 12.62], [-9.43, 3.51, 13.24], [-8.57, 0.91, 13.28], [-5.91, 1.52, 14.31], [-6.73, 4.38, 14.7], [-9.13, 4.99, 15.73], [-8.28, 2.39, 15.77], [-10.12, 1.22, 16.39], [-7.59, 4.07, 16.39], [-6.9, 0.04, 17.0], [-6.04, 3.15, 17.05], [-8.44, 3.76, 18.07], [-9.26, 0.92, 18.47], [-6.6, 1.53, 19.49], [-5.75, 4.64, 19.54], [-7.55, 3.43, 20.02], [-10.16, 0.6, 20.26], [-9.33, 2.28, 20.85], [-8.66, 5.28, 20.98], [-5.84, 0.36, 21.94], [-7.27, 3.64, 22.21], [-8.9, 2.37, 23.9], [-8.15, 5.35, 24.58], [-9.47, 4.33, 22.96], [-6.97, 2.59, 23.82], [-5.48, 3.72, 25.84], [-4.74, 0.59, 25.1], [-7.12, 1.73, 25.72], [-1.62, 5.68, 7.17], [-4.02, 0.58, 8.18], [-3.2, 3.66, 8.16], [-4.96, 2.44, 8.93], [-2.48, 5.33, 8.8], [-1.78, 1.29, 9.44], [-0.94, 4.36, 9.41], [-3.33, 4.96, 10.51], [-4.17, 2.14, 10.96], [-1.53, 2.76, 11.95], [-0.69, 0.16, 12.0], [-2.53, 4.68, 12.62], [-5.06, 1.83, 12.62], [-4.37, 3.51, 13.24], [-3.51, 0.91, 13.28], [-0.86, 1.52, 14.31], [-1.67, 4.38, 14.7], [-4.07, 4.99, 15.73], [-3.22, 2.39, 15.77], [-5.06, 1.22, 16.39], [-2.53, 4.07, 16.39], [-1.84, 0.04, 17.0], [-0.99, 3.15, 17.05], [-3.38, 3.76, 18.07], [-4.2, 0.92, 18.47], [-1.54, 1.53, 19.49], [-0.69, 4.64, 19.54], [-2.52, 3.41, 20.05], [-5.03, 0.6, 20.18], [-4.32, 2.28, 20.81], [-3.52, 5.24, 21.0], [-0.66, 0.31, 21.9], [-1.91, 3.36, 22.33], [-5.05, 2.98, 23.52], [-2.52, 0.84, 23.45], [-4.22, 5.09, 23.25], [-2.52, 2.63, 24.14], [-2.74, 4.42, 24.87], [0.12, 1.57, 25.38], [-2.98, 2.11, 26.04], [-16.8, 5.68, 7.17], [-19.19, 0.58, 8.18], [-18.37, 3.66, 8.16], [-20.14, 2.44, 8.93], [-17.65, 5.33, 8.8], [-16.95, 1.29, 9.44], [-16.12, 4.36, 9.41], [-18.5, 4.96, 10.51], [-19.34, 2.14, 10.96], [-16.7, 2.76, 11.95], [-15.86, 0.16, 12.0], [-17.7, 4.68, 12.62], [0.0, 1.83, 12.62], [-19.54, 3.51, 13.24], [-18.69, 0.91, 13.28], [-16.03, 1.52, 14.31], [-16.85, 4.38, 14.7], [-19.25, 4.99, 15.73], [-18.39, 2.39, 15.77], [0.0, 1.22, 16.39], [-17.7, 4.07, 16.39], [-17.01, 0.04, 17.0], [-16.16, 3.15, 17.05], [-18.56, 3.76, 18.07], [-19.38, 0.92, 18.47], [-16.72, 1.53, 19.49], [-15.86, 4.64, 19.54], [-17.56, 3.41, 20.13], [0.06, 0.64, 20.16], [-19.56, 2.49, 20.75], [-18.63, 5.25, 20.91], [-15.82, 0.2, 21.91], [-17.83, 3.16, 22.58], [-20.39, 4.65, 24.43], [-17.89, -0.1, 23.97], [-19.94, 4.01, 22.36], [-17.76, 3.61, 24.7], [-15.45, 4.91, 24.32], [-15.3, 1.67, 24.05], [-17.37, 1.77, 25.55], [-14.62, 2.74, 48.17], [-16.65, 1.57, 48.85], [-16.64, 0.31, 46.74], [-14.62, 4.61, 46.63], [-14.62, 3.14, 44.64], [-16.64, 1.7, 44.67], [-16.64, 0.3, 42.66], [-14.62, 4.59, 42.66], [-14.62, 3.15, 40.67], [-16.64, 1.74, 40.67], [-16.64, 0.3, 38.68], [-14.62, 4.59, 38.68], [-14.62, 3.15, 36.69], [-16.64, 1.74, 36.69], [-16.64, 0.3, 34.7], [-14.62, 4.59, 34.7], [-14.62, 3.15, 32.71], [-16.64, 1.74, 32.71], [-16.68, 0.19, 30.8], [-14.6, 4.63, 30.75], [-14.79, 3.29, 28.7], [-16.58, 1.52, 28.77], [-16.43, 6.28, 24.67], [-16.05, 5.34, 27.22], [-18.67, 2.74, 48.17], [-0.46, 1.57, 48.85], [-0.46, 0.31, 46.74], [-18.67, 4.61, 46.63], [-18.66, 3.14, 44.64], [-0.45, 1.7, 44.67], [-0.46, 0.3, 42.66], [-18.67, 4.59, 42.66], [-18.67, 3.15, 40.67], [-0.46, 1.74, 40.67], [-0.46, 0.3, 38.68], [-18.67, 4.59, 38.68], [-18.67, 3.15, 36.69], [-0.46, 1.74, 36.69], [-0.46, 0.3, 34.7], [-18.67, 4.59, 34.7], [-18.67, 3.15, 32.71], [-0.46, 1.74, 32.71], [-0.43, 0.23, 30.79], [-18.69, 4.4, 30.58], [-18.74, 2.73, 28.53], [-0.73, 1.52, 28.73], [-0.05, -0.04, 25.77], [-18.29, 4.44, 26.82], [-2.48, 2.74, 48.17], [-4.51, 1.57, 48.85], [-4.5, 0.31, 46.74], [-2.48, 4.61, 46.63], [-2.48, 3.14, 44.64], [-4.5, 1.7, 44.67], [-4.5, 0.3, 42.66], [-2.48, 4.59, 42.66], [-2.48, 3.15, 40.67], [-4.5, 1.74, 40.67], [-4.5, 0.3, 38.68], [-2.48, 4.59, 38.68], [-2.48, 3.15, 36.69], [-4.5, 1.74, 36.69], [-4.5, 0.3, 34.7], [-2.48, 4.59, 34.7], [-2.48, 3.15, 32.71], [-4.5, 1.74, 32.71], [-4.5, 0.38, 30.68], [-2.49, 4.67, 30.86], [-2.41, 3.35, 28.85], [-4.45, 1.95, 28.77], [-4.01, 0.8, 26.64], [-1.84, 5.34, 27.35], [-6.53, 2.74, 48.17], [-8.55, 1.57, 48.85], [-8.55, 0.31, 46.74], [-6.53, 4.61, 46.63], [-6.52, 3.14, 44.64], [-8.55, 1.7, 44.67], [-8.55, 0.3, 42.66], [-6.53, 4.59, 42.66], [-6.53, 3.15, 40.67], [-8.55, 1.74, 40.67], [-8.55, 0.3, 38.68], [-6.53, 4.59, 38.68], [-6.53, 3.15, 36.69], [-8.55, 1.74, 36.69], [-8.55, 0.3, 34.7], [-6.53, 4.59, 34.7], [-6.53, 3.15, 32.71], [-8.55, 1.74, 32.71], [-8.56, 0.4, 30.64], [-6.55, 4.68, 30.79], [-6.55, 3.2, 28.85], [-8.51, 1.73, 28.55], [-7.96, 0.28, 26.18], [-5.99, 4.83, 27.15], [-10.58, 2.74, 48.17], [-12.6, 1.57, 48.85], [-12.6, 0.31, 46.74], [-10.58, 4.61, 46.63], [-10.57, 3.14, 44.64], [-12.59, 1.7, 44.67], [-12.6, 0.3, 42.66], [-10.57, 4.59, 42.66], [-10.57, 3.15, 40.67], [-12.6, 1.74, 40.67], [-12.6, 0.3, 38.68], [-10.57, 4.59, 38.68], [-10.57, 3.15, 36.69], [-12.6, 1.74, 36.69], [-12.6, 0.3, 34.7], [-10.57, 4.59, 34.7], [-10.57, 3.15, 32.71], [-12.6, 1.74, 32.71], [-12.58, 0.42, 30.59], [-10.57, 4.65, 30.68], [-10.46, 3.29, 28.62], [-12.63, 1.95, 28.54], [-12.2, 1.01, 26.27], [-10.25, 5.07, 26.81]], "largest_force_eV_per_A": 0.278}, "notes_on_the_results": {"warnings": ["The joined cell has next to no gap in r²SCAN, so the offsets depend on how the states there are filled.", "The joined cell has rearranged, moving an atom of F in CaPdF₆ by 2.5 Å and an atom of Al in AlGaAs₂ by 2.1 Å, and another search could end elsewhere.", "The crystals have begun to react or mix, and the values include that. These atoms have lost at least half of their shortest bonds to their own crystal, and are bonded to the other: 7 F of CaPdF₆ (from Pd to Al), 2 F of CaPdF₆ (from Pd to As), 1 Pd of CaPdF₆ (from F to As) and 1 Al of AlGaAs₂ (from As to F).", "Relaxation hadn't settled in the joined cell (0.28 eV/Å)."]}, "run_times": ["structure search with the learned potential PET-MAD and D3 (280 atoms): 1,239 s on 16 vCPUs (AMD EPYC).", "r²SCAN+rVV10 potentials and edges of a bulk crystal in our DFT code, 2 runs (4 to 8 atoms): 7 to 11 s each on 16 vCPUs (Intel Xeon).", "HSE06 band edges of a bulk crystal in our DFT code, 2 runs (4 to 8 atoms): 9 to 24 s each on 16 vCPUs (AMD EPYC).", "r²SCAN+rVV10 relaxation of a slab in our DFT code, 3 runs (280 atoms): 3,815 to 4,370 s each on 60 vCPUs (Intel Xeon).", "r²SCAN+rVV10 single point of a slab in our DFT code (280 atoms): 945 s on 60 vCPUs (Intel Xeon).", "r²SCAN+rVV10 relaxation of a slab in our DFT code, 2 runs (120 to 160 atoms): 336 to 525 s each on 16 vCPUs (Intel Xeon).", "r²SCAN+rVV10 single point of a slab in our DFT code, 2 runs (120 to 160 atoms): 96 to 239 s each on 16 vCPUs (AMD EPYC, Intel Xeon)."]}